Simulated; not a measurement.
{"material": "P4/mbm V₃B₂(110) on P-3m1 CaMg₂N₂(0001)", "family": "metals on semiconductors and insulators", "design": {"substrate": "CaMg2N2", "film": "V3B2", "fit": 1}, "method": "One abrupt interface between two stoichiometric slabs in vacuum, at 0 K, with the film strained to the substrate. Indices are on the axes of each space group's standard setting. Each crystal was relaxed beforehand in r²SCAN+rVV10 in VASP. The learned potential PET-MAD ranked its faces and endings, and with D3 chose the arrangement, and but for magnetic metals and some other magnets set the film's thinning and inner displacements and each slab's far face, which DFT holds as they are. r²SCAN+rVV10 in our DFT code (PAW, 480 eV, dipole correction) relaxed up to 6 Å on each side of the interface, and the same atoms of each slab alone, for up to three pairs of endings. The values are those of the pair with the highest work of separation less the cost of its two cuts, which is the potential's less what the bare slabs gain in DFT. Band edges are those of the unstrained bulk crystals in HSE06, plus any spin–orbit shift from r²SCAN in VASP, lined up by the atoms' potentials in each slab's middle, and followed to the interface along any field there.", "check_against_measurements": {"summary": "The barriers were compared with published measurements on 249 pairs, whatever face was measured and with a pair's two barriers related by its measured gap, and were 0.45 eV off for electrons and 0.53 for holes (root mean square), with the largest misses on wide gaps. Their differences between two substrates under one metal beat predicting none, though for electrons only narrowly without the gaps of over 5 eV, but those between two metals on one substrate didn't: they were 0.44 eV off against 0.38, though 70% of those measured at 0.2 eV or more had the right sign. The works were compared with those of 62 pairs, mostly from liquid drops on ceramics or glass and then raised by 28% (the median by which the solid metals' calculated surface energies exceed their liquids' measured surface tensions), and were 0.76 J/m² too high on average, most of all on nitrides, SiC and diamond, and their differences were worse than predicting none (1.04 against 0.54 J/m²). The dipole is unchecked. Where two metals' barriers were calculated to differ by 0.65 eV or more, the measured difference was typically a third of that, so a ranking of metals is the calculation's, and may not hold in real contacts. The 25 electron barriers that were calculated at 0.6 eV or less, with 1.5 eV or more for holes, were 0.5 eV too low on average. About a fifth of the library was added after this comparison: most of its magnets, ordered alloys and semimetals, every crystal of over 24 atoms, and those with Pr, Nd or a noble gas. Eleven electron barriers with those metals, seven of them Cr's, were then 0.77 eV off, or 0.43 without Cr on BN, which was 2.2 eV too low. Three more were stopped unfinished.", "properties": {"electron barrier": {"bar": "missed, with an error in a change of substrate of 0.63 eV, against a bar of 0.40 and 1.31 for predicting no change", "least_change_taken_as_resolved": "0.65 eV"}, "hole barrier": {"bar": "missed, with an error in a change of substrate of 0.80 eV, against a bar of 0.40 and 1.71 for predicting no change", "least_change_taken_as_resolved": "0.8 eV"}}, "failed": {"a barrier's change between two metals on one substrate": "an error of 0.44 eV, against a bar of 0.40 and 0.38 for predicting no change", "work of separation": "an error in a change of 1.04 J/m², against a bar of 0.45 and 0.54 for predicting no change"}}, "known_limit": "Against measurements of liquid metals on crystals with a gap, this method's works of separation did worse than predicting no change. They are those of ideal, clean faces, and can be many times the measured ones, above all on diamond, SiC and nitrides.", "warnings": ["Nothing tests how far the two crystals would react in time, or whether this interface could be grown. Other faces, endings or oxygen contents can give very different values."], "caution": "Some of these results are doubtful; see the notes after them.", "substrate": {"formula": "CaMg2N2", "space_group": "P-3m1", "lattice_lengths_A": [3.523, 3.523, 6.041], "face": "(0001)", "cells_in_the_ending": 1, "outer_planes_before_relaxing": "Mg, N at 0.6 Å, Ca at 2.2 Å", "on_the_relaxed_bare_face": "each element's outermost atom lies at a depth of 0.0 Å for Mg, 0.6 Å for N and 2.2 Å for Ca", "hse06_gap_eV": 3.31, "r2scan_rvv10_gap_without_spin_orbit_coupling_eV": 2.78, "spin_orbit_coupling_included": false, "bare_ionisation_energy_eV": 3.78, "bare_electron_affinity_eV": 0.47}, "film": {"formula": "V3B2", "space_group": "P4/mbm", "lattice_lengths_A": [5.698, 5.698, 3.003], "face": "(110)", "cells_in_the_ending": 1, "outer_planes_before_relaxing": "V, V at 0.6 Å, B at 1.1 Å, V₂B₂ at 2.0 Å (the cut goes through a plane of V₂, and leaves it partly filled, with V)", "on_the_relaxed_bare_face": "each element's outermost atom lies at a depth of 0.0 Å for V and 1.2 Å for B", "note": "The lattice lengths are the unstrained crystal's, and the bare levels the strained film's.", "bare_work_function_eV": 3.9}, "fit": "4 cells of V₃B₂(110) on 9 of CaMg₂N₂(0001), with [001] along [1-100], in 96.7 Å² and 255 atoms; the film is strained by +1.6% and −1.6% in the plane and +0.3% along its normal", "values": {"electron_barrier_eV": 1.41, "hole_barrier_eV": 1.89, "work_of_separation_J_per_m2": 2.6, "shortest_distance_across_A": 1.75, "interface_dipole_eV": 2.02}, "standard_errors": {}, "definitions": {"electron_barrier_eV": "The substrate's conduction edge less the Fermi level.", "hole_barrier_eV": "The Fermi level less the substrate's valence edge.", "work_of_separation_J_per_m2": "The energy to part the interface into two relaxed slabs, with the film still strained.", "shortest_distance_across_A": "The shortest distance between an atom of the substrate and one of the film.", "interface_dipole_eV": "How far joining raises the film's levels against the substrate's, from where a common vacuum level puts them."}, "search": ["the learned potential PET-MAD, with D3's dispersion, relaxed 30 placings of 3 pairs of endings, and has a work of separation of 3.15 J/m² for this one", "CaMg₂N₂ ends, before relaxing and in one cell of its face, in Mg, N at 0.6 Å, Ca at 2.2 Å", "V₃B₂ ends, before relaxing and in one cell of its face, in V, V at 0.6 Å, B at 1.1 Å, V₂B₂ at 2.0 Å (the cut goes through a plane of V₂, and leaves it partly filled, with V)"], "other_endings": ["in the same DFT with V₃B₂ ending in V, V₂ at 0.6 Å, V at 1.2 Å, B at 1.7 Å, which ranks 0.28 J/m² behind: electron barrier 1.16 eV, hole barrier 2.15 eV, dipole +3.35 eV and work of separation 2.13 J/m², with a bare work function of 4.98 eV for V₃B₂ and V–N nearest across (its joined cell's furthest atom, of N, moved 1.91 Å; less sure, for a rearranged joined cell)", "in the same DFT with V₃B₂ ending in B, V₂B₂ at 0.9 Å, B at 1.8 Å, V at 2.3 Å, which ranks 1.03 J/m² behind: electron barrier 2.78 eV, hole barrier 0.53 eV, dipole +2.03 eV and work of separation 1.37 J/m², with a bare work function of 5.27 eV for V₃B₂ and B–Mg nearest across (its joined cell's furthest atom, of B, moved 0.33 Å; less sure, for charge in r²SCAN's own bands)"], "bonding": "shortest distance across 1.75 Å (V–N, the film's atom first); contacts within 1.17 times their covalent radii and 0.7 Å of both atoms' shortest: V–N 10.3 per nm² at 1.75–2.17 Å, B–Mg 12.4 per nm² at 2.34–2.59 Å, V–Mg 21.7 per nm² at 2.56–3.16 Å", "structure": {"cell_A": [[0.0, 6.102, 0.0], [-15.854, -3.051, 0.0], [0.0, 0.0, 43.2]], "symbols": "Mg N Ca N Mg Mg N Ca N Mg Mg N Ca N Mg Mg N Ca N Mg Mg N Ca N Mg Mg N Ca N Mg Mg N Ca N Mg Mg N Ca N Mg Mg N Ca N Mg Mg N Ca N Mg Mg N Ca N Mg Mg N Ca N Mg Mg N Ca N Mg Mg N Ca N Mg Mg N Ca N Mg Mg N Ca N Mg Mg N Ca N Mg Mg N Ca N Mg Mg N Ca N Mg Mg N Ca N Mg Mg N Ca N Mg Mg N Ca N Mg Mg N Ca N Mg Mg N Ca N Mg Mg N Ca N Mg Mg N Ca N Mg Mg N Ca N Mg V V B V V B B B V V V V B V V B B B V V V V B V V B B B V V V V B V V B B B V V V V B V V B B B V V V V B V V B B B V V V V B V V B B B V V V V B V V B B B V V V V B V V B B B V V V V B V V B B B V V V V B V V B B B V V V V B V V B B B V V", "substrate_atoms": 135, "positions_from_the_learned_potential_A": [[-12.33, 1.02, 6.83], [-14.09, 2.04, 7.42], [-14.09, 0.0, 9.02], [-12.33, 1.02, 10.65], [-14.09, 2.03, 11.2], [-12.33, 1.02, 12.88], [-14.09, 2.03, 13.44], [-14.09, -0.0, 15.06], [-12.33, 1.02, 16.68], [-14.09, 2.03, 17.23], [-12.33, 1.02, 18.91], [-14.1, 1.99, 19.46], [-14.25, 0.0, 20.89], [-12.4, 0.99, 23.54], [-0.37, 5.75, 23.76], [-8.81, 1.02, 6.83], [-10.57, 2.04, 7.42], [-10.56, 0.0, 9.02], [-8.81, 1.02, 10.65], [-10.57, 2.03, 11.2], [-8.81, 1.02, 12.88], [-10.57, 2.03, 13.44], [-10.57, -0.0, 15.06], [-8.81, 1.02, 16.68], [-10.57, 2.03, 17.23], [-8.76, 1.05, 18.87], [-10.58, 2.01, 19.45], [-10.28, -0.01, 20.92], [-8.91, 1.04, 22.43], [-10.33, 1.13, 23.89], [-10.57, -2.03, 6.83], [-12.33, -1.02, 7.42], [-12.32, 3.06, 9.02], [-10.57, 4.07, 10.65], [-12.33, -1.02, 11.2], [-10.57, -2.03, 12.88], [-12.33, -1.02, 13.44], [-12.33, 3.05, 15.06], [-10.57, -2.03, 16.68], [-12.33, -1.02, 17.23], [-10.65, 4.05, 18.95], [-12.38, -0.98, 19.54], [-12.32, 2.78, 21.36], [-10.67, -1.95, 22.17], [-12.32, -0.91, 22.67], [-5.28, 1.02, 6.83], [-7.05, 2.04, 7.42], [-7.04, 0.0, 9.02], [-5.28, 1.02, 10.65], [-7.05, 2.03, 11.2], [-5.28, 1.02, 12.88], [-7.05, 2.03, 13.44], [-7.05, -0.0, 15.06], [-5.28, 1.02, 16.68], [-7.05, 2.03, 17.23], [-5.24, 1.04, 18.98], [-7.02, 2.05, 19.48], [-7.01, 0.08, 21.08], [-5.41, 1.08, 22.48], [-8.03, 2.43, 23.68], [-7.05, 4.07, 6.83], [-8.81, -1.02, 7.42], [-8.8, 3.06, 9.02], [-7.05, 4.07, 10.65], [-8.81, -1.02, 11.2], [-7.05, 4.07, 12.88], [-8.81, -1.02, 13.44], [-8.81, 3.05, 15.06], [-7.05, 4.07, 16.68], [-8.81, -1.02, 17.23], [-7.03, 4.08, 18.94], [-8.81, -1.0, 19.42], [-8.93, 3.07, 21.02], [-7.14, 4.07, 22.61], [-10.37, 4.01, 24.16], [-1.76, 1.02, 6.83], [-3.52, 2.04, 7.42], [-3.52, 0.0, 9.02], [-1.76, 1.02, 10.65], [-3.52, 2.03, 11.2], [-1.76, 1.02, 12.88], [-3.52, 2.03, 13.44], [-3.52, -0.0, 15.06], [-1.76, 1.02, 16.68], [-3.52, 2.03, 17.23], [-1.81, 0.97, 18.94], [-3.5, 2.07, 19.58], [-3.55, 0.12, 21.39], [-1.5, 1.06, 22.38], [-2.44, 1.12, 24.15], [-3.52, 4.07, 6.83], [-5.28, -1.02, 7.42], [-5.28, 3.06, 9.02], [-3.52, 4.07, 10.65], [-5.28, 5.09, 11.2], [-3.52, 4.07, 12.88], [-5.28, 5.09, 13.44], [-5.28, 3.05, 15.06], [-3.52, 4.07, 16.68], [-5.28, 5.09, 17.23], [-3.55, 4.11, 18.99], [-5.29, -1.0, 19.56], [-5.38, 3.07, 21.27], [-4.27, 4.05, 23.7], [-8.28, -0.47, 23.65], [-14.09, -2.03, 6.83], [-15.85, -1.02, 7.42], [-15.85, -3.05, 9.02], [-14.09, -2.03, 10.65], [-15.85, -1.02, 11.2], [-14.09, -2.03, 12.88], [-0.0, 2.03, 13.44], [0.0, 0.0, 15.06], [-14.09, -2.03, 16.68], [-0.0, 2.03, 17.23], [-14.04, -2.09, 18.9], [-0.01, 2.03, 19.44], [-15.82, -3.04, 20.98], [-14.19, -1.86, 22.57], [-0.1, 2.29, 23.42], [-15.85, 1.02, 6.83], [-1.76, 5.09, 7.42], [-1.75, 3.06, 9.02], [-15.85, 1.02, 10.65], [-1.76, 5.09, 11.2], [-0.0, 4.07, 12.88], [-1.76, 5.09, 13.44], [-1.76, 3.05, 15.06], [-0.0, 4.07, 16.68], [-1.76, 5.09, 17.23], [-0.03, 4.07, 18.85], [-1.74, 5.04, 19.51], [-1.73, 2.97, 20.97], [-15.57, 1.07, 22.66], [-2.28, 4.0, 24.16], [-6.29, 4.05, 36.37], [-4.39, 2.53, 35.75], [-8.15, 4.06, 35.24], [-6.79, 2.54, 34.41], [-9.56, 2.54, 34.53], [-5.15, 4.06, 34.44], [-3.38, 4.06, 34.49], [-8.24, 4.06, 33.53], [-4.25, 2.54, 33.01], [-10.2, 4.06, 32.49], [-6.23, 4.06, 32.41], [-8.23, 2.54, 31.85], [-4.25, 4.06, 31.32], [-2.85, 2.54, 30.43], [-5.67, 2.54, 30.43], [-9.11, 4.06, 30.43], [-7.34, 4.06, 30.43], [-4.26, 4.06, 29.55], [-8.22, 2.53, 28.98], [-6.25, 4.06, 28.42], [-10.19, 4.05, 28.4], [-4.27, 2.53, 27.87], [-8.22, 4.06, 27.27], [-6.81, 2.54, 26.34], [-9.6, 2.51, 26.37], [-5.16, 4.06, 26.47], [-3.38, 4.04, 26.49], [-8.2, 4.06, 25.54], [-4.31, 2.62, 25.1], [-6.13, 4.18, 24.1], [-14.21, 1.0, 36.37], [-12.32, -0.52, 35.75], [-0.22, 4.06, 35.24], [-14.72, -0.52, 34.41], [-1.64, 2.54, 34.53], [-13.08, 1.01, 34.44], [-11.3, 1.01, 34.49], [-0.31, 4.06, 33.53], [-12.18, -0.51, 33.01], [-2.28, 4.06, 32.49], [-14.16, 1.01, 32.41], [-0.3, 2.54, 31.85], [-12.17, 1.01, 31.32], [-10.78, -0.52, 30.43], [-13.6, -0.52, 30.43], [-1.18, 4.06, 30.43], [-15.26, 1.01, 30.43], [-12.18, 1.01, 29.55], [-0.29, 2.54, 29.0], [-14.17, 1.01, 28.44], [-2.27, 4.06, 28.41], [-12.19, -0.52, 27.89], [-0.3, 4.06, 27.32], [-14.74, -0.5, 26.39], [-1.68, 2.54, 26.4], [-13.1, 1.03, 26.47], [-11.32, 1.02, 26.46], [-0.24, 4.06, 25.6], [-12.27, -0.46, 25.21], [-14.18, 1.04, 24.14], [-6.29, 1.0, 36.37], [-4.39, -0.52, 35.75], [-8.15, 1.01, 35.24], [-6.79, -0.52, 34.41], [-9.56, -0.51, 34.53], [-5.15, 1.01, 34.44], [-3.38, 1.01, 34.49], [-8.24, 1.01, 33.53], [-4.25, -0.51, 33.01], [-10.2, 1.01, 32.49], [-6.23, 1.01, 32.41], [-8.23, -0.52, 31.85], [-4.25, 1.01, 31.32], [-2.85, -0.52, 30.43], [-5.67, -0.52, 30.43], [-9.11, 1.01, 30.43], [-7.34, 1.01, 30.43], [-4.25, 1.01, 29.54], [-8.22, -0.52, 28.99], [-6.24, 1.01, 28.42], [-10.2, 1.01, 28.4], [-4.27, -0.51, 27.87], [-8.21, 1.01, 27.31], [-6.8, -0.52, 26.35], [-9.62, -0.51, 26.37], [-5.13, 1.0, 26.39], [-3.38, 1.02, 26.46], [-8.18, 1.0, 25.61], [-4.23, -0.6, 25.13], [-5.84, 0.92, 24.17], [-14.21, -2.05, 36.37], [-12.32, 2.53, 35.75], [-0.22, 1.01, 35.24], [-14.72, 2.54, 34.41], [-1.64, 5.59, 34.53], [-13.08, -2.04, 34.44], [-11.3, -2.04, 34.49], [-0.31, 1.01, 33.53], [-12.18, 2.54, 33.01], [-2.28, 1.01, 32.49], [-14.16, -2.04, 32.41], [-0.3, 5.59, 31.85], [-12.17, -2.04, 31.32], [-10.78, 2.54, 30.43], [-13.6, 2.54, 30.43], [-1.18, 1.01, 30.43], [-15.26, -2.04, 30.43], [-12.18, -2.04, 29.55], [-0.29, 5.59, 29.0], [-14.17, -2.04, 28.43], [-2.27, 1.01, 28.41], [-12.19, 2.54, 27.88], [-0.29, 1.02, 27.31], [-14.75, 2.53, 26.41], [-1.67, 5.59, 26.38], [-13.07, -2.05, 26.45], [-11.32, -2.05, 26.44], [-0.21, 1.05, 25.59], [-12.27, 2.47, 25.1], [-13.97, -2.09, 24.37]], "relaxed_positions_A": [[-12.33, 1.02, 6.83], [-14.09, 2.04, 7.42], [-14.09, 0.0, 9.02], [-12.33, 1.02, 10.65], [-14.09, 2.03, 11.2], [-12.33, 1.02, 12.88], [-14.09, 2.03, 13.44], [-14.09, 0.0, 15.06], [-12.33, 1.02, 16.68], [-14.09, 2.03, 17.23], [-12.32, 1.03, 18.91], [-14.1, 2.01, 19.47], [-14.24, -0.02, 20.9], [-12.37, 0.96, 23.61], [-0.44, 5.72, 23.75], [-8.81, 1.02, 6.83], [-10.57, 2.04, 7.42], [-10.56, 0.0, 9.02], [-8.81, 1.02, 10.65], [-10.57, 2.03, 11.2], [-8.81, 1.02, 12.88], [-10.57, 2.03, 13.44], [-10.57, 0.0, 15.06], [-8.81, 1.02, 16.68], [-10.57, 2.03, 17.23], [-8.76, 1.05, 18.88], [-10.58, 2.01, 19.45], [-10.29, -0.02, 20.92], [-8.9, 1.07, 22.47], [-10.34, 1.08, 23.99], [-10.57, -2.03, 6.83], [-12.33, -1.02, 7.42], [-12.32, 3.06, 9.02], [-10.57, 4.07, 10.65], [-12.33, -1.02, 11.2], [-10.57, -2.03, 12.88], [-12.33, -1.02, 13.44], [-12.33, 3.05, 15.06], [-10.57, -2.03, 16.68], [-12.33, -1.02, 17.23], [-10.62, 4.05, 18.97], [-12.38, -0.97, 19.49], [-12.27, 2.82, 21.34], [-10.63, -1.9, 22.18], [-12.27, -0.91, 22.75], [-5.28, 1.02, 6.83], [-7.05, 2.04, 7.42], [-7.04, 0.0, 9.02], [-5.28, 1.02, 10.65], [-7.05, 2.03, 11.2], [-5.28, 1.02, 12.88], [-7.05, 2.03, 13.44], [-7.05, 0.0, 15.06], [-5.28, 1.02, 16.68], [-7.05, 2.03, 17.23], [-5.26, 1.05, 19.0], [-7.03, 2.05, 19.49], [-7.02, 0.06, 21.11], [-5.4, 1.0, 22.51], [-7.99, 2.4, 23.7], [-7.05, 4.07, 6.83], [-8.81, -1.02, 7.42], [-8.8, 3.06, 9.02], [-7.05, 4.07, 10.65], [-8.81, -1.02, 11.2], [-7.05, 4.07, 12.88], [-8.81, -1.02, 13.44], [-8.81, 3.05, 15.06], [-7.05, 4.07, 16.68], [-8.81, -1.02, 17.23], [-7.02, 4.07, 18.96], [-8.79, -1.0, 19.41], [-8.91, 3.07, 21.08], [-7.17, 4.09, 22.66], [-10.39, 3.96, 24.17], [-1.76, 1.02, 6.83], [-3.52, 2.04, 7.42], [-3.52, 0.0, 9.02], [-1.76, 1.02, 10.65], [-3.52, 2.03, 11.2], [-1.76, 1.02, 12.88], [-3.52, 2.03, 13.44], [-3.52, 0.0, 15.06], [-1.76, 1.02, 16.68], [-3.52, 2.03, 17.23], [-1.78, 0.97, 18.94], [-3.48, 2.04, 19.58], [-3.52, 0.13, 21.31], [-1.47, 1.07, 22.41], [-2.54, 1.09, 24.11], [-3.52, 4.07, 6.83], [-5.28, -1.02, 7.42], [-5.28, 3.06, 9.02], [-3.52, 4.07, 10.65], [-5.28, 5.09, 11.2], [-3.52, 4.07, 12.88], [-5.28, 5.09, 13.44], [-5.28, 3.05, 15.06], [-3.52, 4.07, 16.68], [-5.28, 5.09, 17.23], [-3.56, 4.09, 19.0], [-5.27, -1.0, 19.56], [-5.39, 3.06, 21.37], [-4.36, 3.98, 23.73], [-8.33, -0.52, 23.62], [-14.09, -2.03, 6.83], [-15.85, -1.02, 7.42], [-15.85, -3.05, 9.02], [-14.09, -2.03, 10.65], [-15.85, -1.02, 11.2], [-14.09, -2.03, 12.88], [0.0, 2.03, 13.44], [0.0, 0.0, 15.06], [-14.09, -2.03, 16.68], [0.0, 2.03, 17.23], [-14.04, -2.07, 18.92], [0.01, 2.04, 19.45], [-15.76, -3.06, 21.03], [-14.13, -1.87, 22.57], [-0.16, 2.3, 23.48], [-15.85, 1.02, 6.83], [-1.76, 5.09, 7.42], [-1.75, 3.06, 9.02], [-15.85, 1.02, 10.65], [-1.76, 5.09, 11.2], [0.0, 4.07, 12.88], [-1.76, 5.09, 13.44], [-1.76, 3.05, 15.06], [0.0, 4.07, 16.68], [-1.76, 5.09, 17.23], [-0.02, 4.08, 18.85], [-1.74, 5.05, 19.52], [-1.7, 2.96, 20.98], [-15.45, 1.1, 22.71], [-2.38, 3.99, 24.25], [-6.32, 4.04, 36.42], [-4.43, 2.52, 35.8], [-8.18, 4.05, 35.29], [-6.83, 2.53, 34.46], [-9.6, 2.53, 34.58], [-5.19, 4.05, 34.48], [-3.41, 4.05, 34.54], [-8.27, 4.05, 33.57], [-4.29, 2.53, 33.06], [-10.24, 4.05, 32.53], [-6.27, 4.05, 32.46], [-8.27, 2.53, 31.9], [-4.28, 4.05, 31.37], [-2.89, 2.53, 30.48], [-5.71, 2.53, 30.48], [-9.15, 4.05, 30.48], [-7.38, 4.05, 30.48], [-4.29, 4.05, 29.59], [-8.26, 2.52, 29.03], [-6.29, 4.05, 28.46], [-10.23, 4.05, 28.44], [-4.3, 2.52, 27.91], [-8.25, 4.05, 27.31], [-6.83, 2.52, 26.39], [-9.64, 2.51, 26.41], [-5.19, 4.06, 26.5], [-3.42, 4.04, 26.54], [-8.21, 4.05, 25.57], [-4.36, 2.61, 25.16], [-6.18, 4.22, 24.16], [-14.25, 0.99, 36.42], [-12.36, -0.53, 35.8], [-0.26, 4.05, 35.29], [-14.76, -0.53, 34.46], [-1.67, 2.53, 34.58], [-13.11, 1.0, 34.48], [-11.34, 1.0, 34.54], [-0.35, 4.05, 33.57], [-12.22, -0.52, 33.06], [-2.32, 4.05, 32.53], [-14.2, 1.0, 32.46], [-0.34, 2.53, 31.9], [-12.21, 1.0, 31.37], [-10.82, -0.53, 30.48], [-13.63, -0.53, 30.48], [-1.22, 4.05, 30.48], [-15.3, 1.0, 30.48], [-12.21, 1.0, 29.6], [-0.33, 2.53, 29.04], [-14.21, 1.0, 28.48], [-2.3, 4.05, 28.46], [-12.22, -0.53, 27.93], [-0.33, 4.05, 27.35], [-14.76, -0.52, 26.43], [-1.71, 2.52, 26.44], [-13.14, 1.02, 26.52], [-11.36, 1.02, 26.51], [-0.26, 4.04, 25.63], [-12.28, -0.46, 25.27], [-14.2, 1.08, 24.15], [-6.32, 0.99, 36.42], [-4.43, -0.53, 35.8], [-8.18, 1.0, 35.29], [-6.83, -0.53, 34.46], [-9.6, -0.52, 34.58], [-5.19, 1.0, 34.48], [-3.41, 1.0, 34.54], [-8.27, 1.0, 33.57], [-4.29, -0.52, 33.06], [-10.24, 1.0, 32.53], [-6.27, 1.0, 32.46], [-8.27, -0.53, 31.9], [-4.28, 1.0, 31.37], [-2.89, -0.53, 30.48], [-5.71, -0.53, 30.48], [-9.15, 1.0, 30.48], [-7.38, 1.0, 30.48], [-4.29, 1.0, 29.59], [-8.26, -0.52, 29.03], [-6.28, 1.0, 28.45], [-10.23, 1.0, 28.45], [-4.29, -0.52, 27.92], [-8.25, 1.0, 27.35], [-6.85, -0.52, 26.41], [-9.66, -0.52, 26.41], [-5.16, 0.99, 26.45], [-3.41, 1.0, 26.49], [-8.21, 0.99, 25.63], [-4.27, -0.59, 25.17], [-5.85, 0.88, 24.2], [-14.25, -2.06, 36.42], [-12.36, 2.52, 35.8], [-0.26, 1.0, 35.29], [-14.76, 2.53, 34.46], [-1.67, 5.58, 34.58], [-13.11, -2.05, 34.48], [-11.34, -2.05, 34.54], [-0.35, 1.0, 33.57], [-12.22, 2.53, 33.06], [-2.32, 1.0, 32.53], [-14.2, -2.05, 32.46], [-0.34, 5.58, 31.9], [-12.21, -2.05, 31.37], [-10.82, 2.53, 30.48], [-13.63, 2.53, 30.48], [-1.22, 1.0, 30.48], [-15.3, -2.05, 30.48], [-12.21, -2.05, 29.59], [-0.34, 5.58, 29.05], [-14.2, -2.05, 28.47], [-2.3, 1.0, 28.45], [-12.22, 2.53, 27.92], [-0.32, 1.0, 27.34], [-14.78, 2.52, 26.44], [-1.71, 5.58, 26.43], [-13.1, -2.06, 26.48], [-11.35, -2.06, 26.47], [-0.26, 1.02, 25.61], [-12.3, 2.45, 25.16], [-13.99, -2.11, 24.35]], "largest_force_eV_per_A": 0.054}, "notes_on_the_results": {"warnings": ["The joined cell has rearranged, moving an atom of Mg in CaMg₂N₂ by 3.1 Å, and another search could end elsewhere.", "The crystals have begun to react or mix, and the values include that. These atoms have lost at least half of their shortest bonds to their own crystal, and are bonded to the other: 2 N of CaMg₂N₂ (from Mg to V) and 3 Mg of CaMg₂N₂ (from N to B)."]}, "run_times": ["structure search with the learned potential PET-MAD and D3 (255 atoms): 1,135 s on 16 vCPUs (AMD EPYC).", "r²SCAN+rVV10 potentials and edges of a bulk crystal in our DFT code (5 atoms): 5 s on 16 vCPUs (AMD EPYC).", "HSE06 band edges of a bulk crystal in our DFT code (5 atoms): 5 s on 16 vCPUs (AMD EPYC).", "r²SCAN+rVV10 relaxation of a slab in our DFT code, 7 runs (120 to 255 atoms): 185 to 1,939 s each on 16 vCPUs (AMD EPYC).", "r²SCAN+rVV10 single point of a slab in our DFT code, 6 runs (120 to 255 atoms): 112 to 701 s each on 16 vCPUs (AMD EPYC).", "r²SCAN+rVV10 single point of a slab in our DFT code (255 atoms): 608 s on 60 vCPUs (Intel Xeon).", "r²SCAN+rVV10 single point of a slab in our DFT code, with no result as it stopped with an error, 2 runs: 802 to 907 s each on 16 vCPUs (AMD EPYC)."]}